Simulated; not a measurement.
{"formula": "BaGeB2Se6", "space_group": "P1", "property": "lattice thermal conductivity", "of": {"temperature_K": 300}, "method": {"name": "the phonons' Boltzmann equation with three-phonon, four-phonon and isotope scattering, and wave-like tunnelling between branches, on forces from r²SCAN", "program": "The DFT code, phono3py 4.13 and FourPhonon 1.3, with our own scripts for the force constants", "known_error": "In our test of r²SCAN near 300 K on 44 crystals that are bonded in three dimensions, it lay typically 13% above single crystals' measured values and 50% above polycrystals', and one in ten was off by a factor of 2."}, "notes": ["The crystal is taken as perfectly ordered, and any mixing of its elements on one kind of site, as in a solid solution, would usually lower the conductivity, and greatly if their masses differ widely.", "The conductivity is a mean over directions, for the perfect lattice as it is at 0 K, whether or not that survives to this temperature.", "The force constants were fitted to the forces in 296 randomly displaced supercells, with Born charges found by perturbation theory with r²SCAN.", "The strongest bonds set the cubic forces' share, which says little of a loosely held atom.", "The carriers' medians are weighted by the heat that each mode carries, and that of the free path needn't be the product of the other two. These medians follow whichever modes still carry the heat, so more scattering can raise them.", "Branches are counted from the lowest at each wavevector.", "The phonons' mesh has 891 wavevectors, and a listed mode's share of the heat is that of all its equivalent wavevectors together. The modes nearest Γ also stand for the longer waves that the mesh misses, so their shares, and those of the lowest frequencies, depend on the mesh.", "Tunnelling between branches is in the conductivity, and is left out of the shares of the heat and of the medians.", "An element's sites are numbered in the order in which the structure lists them.", "Wavevectors q are in the reciprocal axes of the conventional cell.", "The remaining notes are on the crystal's structure and ground state.", "The gap in r²SCAN is typically 20 to 30% too narrow, by our tests."], "values": {"conductivity_W_per_m_K": 1.9, "conductivity_by_axis_W_per_m_K": {"a": 2.0, "b": 1.8, "c": 1.8}, "principal_conductivities_W_per_m_K": [1.7, 1.9, 2.0], "isotopically_pure_conductivity_W_per_m_K": 2.0, "conductivity_in_100_nm_grains_W_per_m_K": 1.3, "conductivity_by_axis_within_one_100_nm_grain_W_per_m_K": {"a": 1.4, "b": 1.3, "c": 1.2}, "frequency_below_which_heat_is_carried_in_100_nm_grains_cm-1": {"50%": 41, "90%": 128}, "percent_of_heat_by_the_lowest_three_branches_in_100_nm_grains": 72, "lattice_thermal_diffusivity_mm2_per_s": 1.2, "isochoric_heat_capacity_MJ_per_m3_K": 1.55, "heat_carriers": {"median_free_path_nm": 35, "median_speed_km_per_s": 2.0, "median_lifetime_ps": 15, "percent_of_heat_capacity_that_carries_half_the_heat": 0.74}, "frequency_below_which_heat_is_carried_cm-1": {"50%": 33, "90%": 98}, "percent_of_heat_by_frequency_cm-1": {"0 to 20": 19, "20 to 40": 42, "40 to 60": 18, "60 to 80": 6, "80 to 100": 4, "100 to 120": 2, "120 to 140": 2, "140 to 160": 2, "over 160": 4}, "percent_of_heat_by_branch": {"1": 30, "2": 25, "3": 25, "4": 2, "5": 2, "6": 2, "7 to 30": 13}, "modes_that_carry_the_most_heat": [{"branch": 3, "at": "q = (1/11, 0, 0)", "equivalent_wavevectors": 2, "frequency_cm-1": 21, "speed_km_per_s": 4.0, "lifetime_ps": 40, "percent_of_heat": 2.2}, {"branch": 3, "at": "q = (0, 0, 1/9)", "equivalent_wavevectors": 2, "frequency_cm-1": 23, "speed_km_per_s": 3.7, "lifetime_ps": 33, "percent_of_heat": 1.9}, {"branch": 3, "at": "q = (0, 1/9, −1/9)", "equivalent_wavevectors": 2, "frequency_cm-1": 25, "speed_km_per_s": 3.4, "lifetime_ps": 37, "percent_of_heat": 1.8}, {"branch": 3, "at": "q = (1/11, −1/9, 0)", "equivalent_wavevectors": 2, "frequency_cm-1": 25, "speed_km_per_s": 3.5, "lifetime_ps": 36, "percent_of_heat": 1.8}, {"branch": 1, "at": "q = (0, 1/9, 0)", "equivalent_wavevectors": 2, "frequency_cm-1": 10, "speed_km_per_s": 2.0, "lifetime_ps": 100, "percent_of_heat": 1.7}, {"branch": 3, "at": "q = (0, 1/9, 0)", "equivalent_wavevectors": 2, "frequency_cm-1": 25, "speed_km_per_s": 3.9, "lifetime_ps": 26, "percent_of_heat": 1.7}, {"branch": 3, "at": "q = (1/11, 0, −1/9)", "equivalent_wavevectors": 2, "frequency_cm-1": 29, "speed_km_per_s": 3.9, "lifetime_ps": 28, "percent_of_heat": 1.6}, {"branch": 2, "at": "q = (0, 1/9, −1/9)", "equivalent_wavevectors": 2, "frequency_cm-1": 18, "speed_km_per_s": 2.6, "lifetime_ps": 53, "percent_of_heat": 1.5}], "heat_capacity_weighted_anharmonic_linewidth_percent_of_frequency": 1.3, "cubic_forces_at_classical_thermal_displacements_percent_of_harmonic": 16, "four_phonon_percent_of_heat_carrying_phonons_scattering": 6, "tunnelling_percent_of_conductivity": 4}, "structure": {"cell": {"a": 6.151, "b": 6.289, "c": 6.422, "alpha": 102.78, "beta": 98.16, "gamma": 100.88}, "sites": [["Ba", "1a", 0, 0, 0], ["Ge", "1a", 0.4555, 0.2016, 0.5928], ["B", "1a", 0.185, 0.6051, 0.4301], ["B", "1a", 0.6118, 0.4665, 0.1904], ["Se", "1a", 0.1144, 0.3165, 0.5376], ["Se", "1a", 0.3106, 0.565, 0.1492], ["Se", "1a", 0.3901, 0.8558, 0.6922], ["Se", "1a", 0.5648, 0.1526, 0.2479], ["Se", "1a", 0.7351, 0.4302, 0.8992], ["Se", "1a", 0.8817, 0.7108, 0.3939]], "relaxed_in": "r²SCAN", "starting_structure": "a guess, made by putting other elements into another crystal's structure, and relaxing or resizing it with learned potentials"}, "ground_state": {"method": "r²SCAN", "program": "dft", "energy_above_hull_meV_per_atom": 0, "magnetic_order": "none"}, "notes_on_the_results": {"notes": ["The direction of the lowest principal value lies 34° from c.", "The conductivity would be 7% higher without four-phonon scattering, and unchanged in the relaxation-time approximation.", "Our own correction for the longest sound waves, which phono3py's mesh samples poorly, gives 14% of the conductivity.", "The grains' walls are taken to scatter every phonon. The conductivity in grains includes 0.08 W/(m K) of tunnelling, which was calculated again with the walls' scattering added to the modes' widths. The values by axis within one grain include tunnelling.", "Tunnelling isn't calculated again for the mean values without four-phonon scattering and with one isotope of each element, but is held at 0.08 W/(m K).", "By the fitted force constants, the lowest optical mode at Γ is 56 cm⁻¹, with 69% of its kinetic energy on Ba and 25% on Se; and the lowest mode of the waves that double the cell, at q = (0, 1/2, 0), is 32 cm⁻¹, with 55% of its kinetic energy on Se (13% on Se5 and 11% on Se2) and 36% on Ba. Under 40 cm⁻¹ the fit can be off by tens of cm⁻¹, and can hide a weak instability. A mode can be low because its atoms are heavy, so these shares needn't show which atom is held most loosely.", "A separate calculation of its harmonic spectrum, by frozen waves, found no imaginary mode at its own wavevectors."]}, "run_times": {"this_property": ["Drawing of randomly displaced supercells: 2 s on 4 vCPUs (AMD EPYC).", "r²SCAN single point, 184 runs: from 5 s (40 atoms, 2×2×2 k-mesh) to 42 s (50 atoms, 9 k-points) on 16 vCPUs, summing to 52 min.", "r²SCAN single point, 116 runs: from 27 s (30 atoms, 2×2×2 k-mesh) to 56 s (30 atoms, 12 k-points) on 4 vCPUs (Intel Xeon), summing to 75 min.", "r²SCAN DFPT permittivity and Born charges with their ground state (10 atoms, 80 k-points, further k-points of its own for the field's response): 18 s on 16 vCPUs (AMD EPYC).", "phono3py and FourPhonon, phonon Boltzmann transport with three-phonon scattering and randomly sampled four-phonon processes, after a fit of force constants to given forces (10 atoms, 891 three-phonon q-points): 13 min on 16 vCPUs (Intel Xeon).", "Together these used 22 vCPU-hours."]}}